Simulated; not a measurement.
{"property": "nucleation of a metal on a surface: a small cluster, flat against heaped", "metal": "Ru", "atoms": 5, "substrate": "θ-TaN(0001), with a full layer of NH in the places of the next N", "series": ["Ru clusters on θ-TaN(0001), with a full layer of NH in the places of the next N, by the number of atoms", "Clusters of 5 atoms on θ-TaN(0001), with a full layer of NH in the places of the next N, by the metal", "Clusters of 5 Ru atoms, by the substrate"], "slab": "The slab was cut from the bulk crystal, with 7 atomic layers, and Ta outermost on both sides before its top was covered. The lowest 3 are held at the bulk's places. Its cell has 108 atoms. θ-TaN has the structure of WC, and isn't the usual hexagonal phase, ε. Barrier films are mostly cubic or amorphous. The full, ordered layer is an idealised ending.", "method": "Plane-wave PAW DFT, with a dipole correction, a 3×3 k-mesh and 0.15 eV of Gaussian smearing, from which the energies are extrapolated to none. PBEsol (cutoff 510 eV) chose the structures. r²SCAN+rVV10 (510 eV) and RPBE (510 eV) relaxed those again wherever they give a value, with no wider search. All are on r²SCAN+rVV10's lattice. In the DFT code each final energy had a search for lower electronic states with collinear spins, which doesn't try every magnetic order. There is no spin–orbit, zero-point or thermal term, and no vibrations were calculated. The free atom is in each method's lowest state, which needn't be the real atom's.", "search": "The learned potentials PET-MAD-S v1.6.0 and PET-OMat-S v1.0.0 (with D3) and a third one relaxed 566 random, grown and altered starts, some of them as deep as the lone adatom, and any that split or came within 4.3 Å of its periodic image was dropped. PBEsol at 450 eV on a 2×2 k-mesh shifted off Γ began to relax 26 of their low structures, and went on with 11, of which 6 had the full settings. A potential also chose some of the relaxations' steps, but every structure here ends on DFT's own forces (at most 0.06 eV/Å, or 0.08 in the other relaxed methods).", "definitions": "A cluster is heaped if an atom sits on top of others, or stands over 1.2 Å above one and clearly further from the slab, so an upright one counts. Any other is called flat, and can be tilted, puckered or even three-dimensional. Either may be a saddle. One under which a bond of the slab has parted counts apart, as reacted. Reactions, alloying and defects weren't searched for. But for their difference, the energies are of the lower of flat and heaped, and a positive binding is a gain.", "known_errors": "This method missed our own marks against measurements. In r²SCAN+rVV10, dimers' binding on metals had a median error of 47% (0.09 eV; always guessing the measured median gives 34%), too strong in 6 of 14, with the right sign in 10 of 11 changes over 0.1 eV. Lone atoms' binding, nearly all on metals, had a median error of 26% (0.53 eV; always guessing the measured median gives 15%), too strong in 21 of 26, with the right sign in 48 of 62 changes over 0.1 eV. Whether the flat cluster of six is the lower gave the observed wetting in 50 of 59 pairs, and wrongly said 'wets' in 9 and 'does not wet' in 0, while guessing that metals alone are wetted gets 50. No nitride, silica or passivated face was among these. A search of twice the effort from another seed, on 25 random pairs of this sort, ended over 0.1 eV lower for 8 of 129 structures and as much higher for 1 (by at most 1.2 eV, or 11% of that one's binding against free atoms). It found 6 forms that the first hadn't, and missed 3. With a denser mesh (and a metal one layer thicker) or a wider sheet, the binding per atom of 12 clusters of four against free atoms moved by at most 0.09 eV (2%). Heaped less flat moved by at most 0.11 eV (10% of its mean size), but for one case whose new search missed the lowest heap, by 2.0 eV.", "doubts": ["Some of these results are doubtful; see the notes after them."], "energies_eV": {"heaped less flat, for the whole cluster (positive if flat is lower)": {"PBEsol": -5.25}, "binding per atom, against lone adatoms": {"PBEsol": 1.23}, "binding of the last atom, against a lone adatom": {"PBEsol": 2.61}, "energy per atom over the bulk metal": {"PBEsol": 2.87}, "binding per atom, against free atoms": {"PBEsol": 4.89}, "binding against two clusters, of 3 and 2 atoms": {"PBEsol": 3.46}}, "changes_of_form": ["In r²SCAN+rVV10 the heaped cluster reacted with the surface.", "In RPBE the heaped cluster reacted with the surface."], "reacted_over_the_lowest_intact_in_PBEsol_eV": -1.29, "structures_in_PBEsol": {"surface_cell_ang": [[10.15, 0.0], [-5.07, 8.79]], "flat": {"shape": "planar", "raised_atoms": 0, "distances_between_neighbours_ang": [2.21, 2.21, 2.31, 2.33], "each_atom's_nearest_in_the_slab_ang": ["N 2.08, N 2.20, H 2.25, H 2.25", "N 2.07, H 2.07", "N 2.03, N 2.05, H 2.28", "N 2.03, H 2.15", "N 2.04, N 2.13, H 2.26"], "heights_over_the_clean_slab's_highest_atom_but_H_ang": [1.57, 2.11, 1.45, 2.09, 1.55], "largest_move_of_a_slab_atom_but_H_ang": 0.19, "bader_charge_e": 1.23, "atoms'_Hirshfeld_moments_muB": [1.0, 0.7, 0.1, 0.5, 1.0], "moment_of_the_cell_muB": 3.8, "work_function_eV": 4.12, "binding_within_the_cluster_lifted_off_and_frozen_eV": 14.6, "binding_of_that_frozen_cluster_to_the_slab_eV": 4.62, "distance_to_its_periodic_image_ang": 4.9, "atoms_from_its_middle_ang": ["Ru 0.11 -4.10 -0.19", "Ru 0.77 -2.06 0.36", "Ru -0.01 0.01 -0.30", "Ru -0.85 2.09 0.34", "Ru -0.01 4.06 -0.20"], "nearest_slab_atoms_ang": ["N 1.33 0.67 -1.68", "N -1.37 2.11 -1.63", "N 1.31 3.51 -1.66", "N -1.29 -0.80 -1.68", "N 1.33 -2.18 -1.63", "H 2.23 -1.86 -1.10", "N -1.35 -3.79 -1.63", "N -1.26 5.03 -1.62", "H -2.25 1.62 -1.23", "N 1.29 -5.26 -1.62", "H -2.01 -3.67 -0.83", "H 1.78 -5.50 -0.73", "H -1.78 5.35 -0.77", "H -1.76 -1.33 -0.91", "H 2.08 0.81 -0.97", "H 2.06 3.27 -0.97", "Ta 0.49 -3.73 -2.91", "Ta 0.46 -0.82 -2.97", "H 1.29 6.53 -0.70", "Ta 0.47 5.02 -2.94", "H -1.13 -6.71 -0.72", "N 1.32 6.51 -1.73", "N -1.23 -6.71 -1.74"]}, "heaped": {"shape": "three-dimensional", "raised_atoms": 2, "distances_between_neighbours_ang": [2.17, 2.44, 2.45, 2.45, 2.52, 2.61, 2.61, 2.66, 2.66], "each_atom's_nearest_in_the_slab_ang": ["N 2.05, N 2.05, N 2.09", "N 3.31", "N 2.04, N 2.08, N 2.17", "N 2.04, N 2.08, N 2.17", "H 2.31, N 2.57"], "heights_over_the_clean_slab's_highest_atom_but_H_ang": [0.82, 3.05, 0.94, 0.94, 2.96], "largest_move_of_a_slab_atom_but_H_ang": 0.85, "bader_charge_e": 0.81, "atoms'_Hirshfeld_moments_muB": [0.0, 0.7, 0.0, 0.0, 1.1], "moment_of_the_cell_muB": 1.8, "work_function_eV": 3.28, "binding_within_the_cluster_lifted_off_and_frozen_eV": 17.85, "binding_of_that_frozen_cluster_to_the_slab_eV": 6.62, "distance_to_its_periodic_image_ang": 7.1, "atoms_from_its_middle_ang": ["Ru -0.88 -1.52 -0.92", "Ru -0.29 -0.50 1.30", "Ru 1.24 -0.29 -0.80", "Ru -0.87 0.93 -0.80", "Ru 0.79 1.38 1.22"], "nearest_slab_atoms_ang": ["N 1.01 -2.28 -1.17", "N -2.48 -0.26 -1.17", "N 0.99 1.71 -1.32", "N -1.86 -3.22 -1.62", "N 3.25 -0.26 -1.62", "N -1.85 2.69 -1.62", "H 1.41 2.45 -0.73", "H 3.68 -0.23 -0.69", "H -2.04 3.08 -0.69", "H -2.10 -3.64 -0.72", "Ta -0.14 -0.25 -3.03", "H 1.41 -2.95 -0.51", "H -3.26 -0.26 -0.51", "Ta -0.11 -3.22 -2.91", "Ta -2.73 -1.71 -2.91", "Ta 2.37 -1.78 -2.89", "Ta -2.72 1.17 -2.89", "Ta 2.39 1.22 -2.94", "Ta -0.13 2.68 -2.94"]}, "reacted": {"shape": "three-dimensional", "distances_between_neighbours_ang": [2.43, 2.46, 2.48, 2.48, 2.49, 2.51, 2.55, 2.6, 2.86], "each_atom's_nearest_in_the_slab_ang": ["N 1.96, N 2.00, N 2.16", "H 1.64, N 1.88", "N 2.01, N 2.08, N 2.09", "H 1.87, N 2.00, N 2.03, N 2.19", "H 1.79"], "heights_over_the_clean_slab's_highest_atom_but_H_ang": [1.01, 2.5, 0.83, 1.04, 2.99], "slab_bonds_parted": {"H–N": 2, "N–Ta": 2}, "largest_move_of_a_slab_atom_but_H_ang": 0.87, "bader_charge_e": 1.62, "atoms'_Hirshfeld_moments_muB": [0.0, 0.3, 0.0, 0.0, 0.6], "moment_of_the_cell_muB": 0.8, "work_function_eV": 3.91, "distance_to_its_periodic_image_ang": 6.3, "atoms_from_its_middle_ang": ["Ru -0.98 0.77 -0.66", "Ru 0.88 1.82 0.82", "Ru 1.15 -0.49 -0.84", "Ru -0.98 -1.74 -0.63", "Ru -0.07 -0.36 1.31"], "nearest_slab_atoms_ang": ["H 0.21 3.18 1.43", "H -0.91 -1.94 1.22", "N 0.81 1.49 -1.03", "N -2.16 -0.50 -1.67", "N 0.83 -2.52 -1.12", "N 3.13 -0.49 -1.55", "N -1.99 2.46 -1.56", "N -2.00 -3.45 -1.54", "H -2.22 2.86 -0.64", "H 3.60 -0.45 -0.64", "H -2.30 -3.83 -0.64", "H 0.53 3.92 -0.65", "H 1.20 -3.17 -0.42", "Ta -0.40 -0.49 -2.96", "Ta 2.21 1.01 -2.83", "Ta 2.22 -2.02 -2.81", "H 3.08 2.42 -0.65", "Ta -0.26 2.45 -2.83", "Ta -0.26 -3.46 -2.81", "Ta -2.87 0.98 -2.91", "Ta -2.86 -1.97 -2.90", "N 0.57 3.98 -1.68"]}}, "lone_adatom": {"binding_against_the_free_atom_eV": {"PBEsol": 3.67, "r²SCAN+rVV10": 2.52, "RPBE": 1.81}, "in_PBEsol": {"each_atom's_nearest_in_the_slab_ang": ["N 1.92, N 1.92, N 1.92"], "heights_over_the_clean_slab's_highest_atom_but_H_ang": [0.68], "largest_move_of_a_slab_atom_but_H_ang": 0.3, "bader_charge_e": 0.35, "atoms'_Hirshfeld_moments_muB": [0.0], "moment_of_the_cell_muB": 0.0, "work_function_eV": 2.66}}, "free_atom's_unpaired_electrons": {"PBEsol": 4.0, "r²SCAN+rVV10": 4.0, "RPBE": 4.0}, "bulk_metal_cohesive_energy_eV": {"PBEsol": 7.77, "r²SCAN+rVV10": 6.67, "RPBE": 5.98}, "clean_slab_in_PBEsol": {"work_function_eV": 2.85}, "other_runs": "Those of the lone adatom, the clean slab and the other references are in this pair's record of two atoms, and each smaller cluster's in its own.", "notes_on_the_results": {"doubts": ["The lone adatom is only metastable. A separate search found one that stretches or opens a bond of the surface, and is more strongly bound by 0.61 eV in r²SCAN+rVV10 (20% of its binding) and 0.66 eV in RPBE (27% of its binding).", "With 2, 3, 4 and 5 Ru a reacted structure lies lower in PBEsol, so the intact ones that the energies use are only metastable.", "The program questioned the state or energy of the flat cluster of 4 in r²SCAN+rVV10 (lower_energy_magnetic_state), the flat cluster in r²SCAN+rVV10 (reoriented_spins) and the clean slab in r²SCAN+rVV10 (lower_energy_magnetic_state).", "The clean slab is magnetic in r²SCAN+rVV10, which may be an artefact, and the energies there include whatever of that magnetism the metal quenches."]}, "run_times": ["relaxations with a learned potential, and not DFT, 5 runs (113 atoms): 1 to 35 s each on one shared H100.", "search for a cluster's structures on the learned potential PET-MAD-S v1.6.0 (113 atoms): 981 s on 8 vCPUs (AMD EPYC).", "search for a cluster's structures on the learned potential PET-OMat-S v1.0.0 (113 atoms): 577 s on 8 vCPUs (Intel Xeon).", "PBEsol points of a first look at a cluster, in the DFT code, 9 runs (113 atoms): 143 to 456 s each on 16 vCPUs (AMD EPYC, Intel Xeon).", "PBEsol points of a first look at a cluster (first steps chosen on PET-MAD-S v1.6.0, corrected to them), in the DFT code, 5 runs (113 atoms): 183 to 328 s each on 16 vCPUs (AMD EPYC, Intel Xeon).", "PBEsol points of a first look at a cluster (first steps chosen on PET-OMat-S v1.0.0, corrected to them), in the DFT code, 4 runs (113 atoms): 236 to 637 s each on 16 vCPUs (AMD EPYC, Intel Xeon).", "PBEsol points that relax a cluster (first steps chosen on PET-OMat-S v1.0.0, corrected to them), in the DFT code, 2 runs (113 atoms): 382 to 1,143 s each on 16 vCPUs (AMD EPYC).", "PBEsol points that relax a cluster, in the DFT code (113 atoms): 118 s on 8 vCPUs (AMD EPYC).", "PBEsol points that relax a cluster (first steps chosen on PET-MAD-S v1.6.0, corrected to them), in the DFT code (113 atoms): 376 s on 16 vCPUs (AMD EPYC).", "PBEsol points that relax a cluster, with the search for lower states, in the DFT code, 4 runs (113 atoms): 545 to 1,478 s each on 32 vCPUs (AMD EPYC, Intel Xeon).", "search for a cluster's structures at the lone adatom's depth, on the learned potential PET-MAD-S v1.6.0, 3 runs (113 atoms): 189 to 232 s each on 16 vCPUs (AMD EPYC, Intel Xeon).", "search for a cluster's structures at the lone adatom's depth, on the learned potential PET-OMat-S v1.0.0, 3 runs (113 atoms): 91 to 236 s each on 16 vCPUs (AMD EPYC, Intel Xeon).", "PBEsol points of a first look at a cluster (first steps chosen on PET-MAD-S v1.6.0, corrected to them), in the DFT code, 4 runs (113 atoms): 24 to 62 s each on one H100.", "PBEsol points of a first look at a cluster (first steps chosen on PET-OMat-S v1.0.0, corrected to them), in the DFT code, 4 runs (113 atoms): 20 to 36 s each on one H100.", "PBEsol points that relax a cluster (first steps chosen on PET-MAD-S v1.6.0, corrected to them), in the DFT code, 2 runs (113 atoms): 37 s each on one H100.", "PBEsol points that relax a cluster, with the search for lower states (first steps chosen on PET-MAD-S v1.6.0, corrected to them), in the DFT code (113 atoms): 49 s on one H100.", "PBEsol points that relax a cluster (first steps chosen on PET-OMat-S v1.0.0, corrected to them), in the DFT code (113 atoms): 32 s on one H100.", "PBEsol points that relax a cluster, with the search for lower states (first steps chosen on PET-OMat-S v1.0.0, corrected to them), in the DFT code (113 atoms): 62 s on one H100.", "r²SCAN+rVV10 points that relax a cluster, with the search for lower states, in the DFT code, 2 runs (113 atoms): 1,801 to 4,446 s each on 32 vCPUs (AMD EPYC, Intel Xeon).", "RPBE points that relax a cluster, with the search for lower states, in the DFT code, 2 runs (113 atoms): 1,516 to 1,768 s each on 32 vCPUs (AMD EPYC).", "PBEsol single points of a cluster lifted off its slab, with the search for lower states, in the DFT code, 2 runs (5 atoms): 75 to 141 s each on 8 vCPUs (AMD EPYC)."]}